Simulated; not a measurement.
{"formula": "Y11Ir4Zn9", "space_group": "Cmmm", "property": "plasma frequency and Fermi velocity", "method": {"name": "r²SCAN", "program": "The DFT code and BoltzTraP2 26.3.1", "known_error": "In our tests on 28 metals, its plasma frequencies missed the measured ones by 13% in the median and were mostly too high, most of all in the magnets Fe and FeSn, at 1.7 and 2.6 times the measured."}, "notes": ["BoltzTraP2 interpolated the bands from 192 irreducible k-points. The sums over the Fermi surface are at 300 K, without spin–orbit coupling. The plasma frequency is Drude's, unscreened. All electrons are taken to have one mean free path λ, which isn't calculated. Correlations that make electrons heavier are left out."], "structure": {"cell": {"a": 13.72, "b": 20.371, "c": 3.714}, "sites": [["Y", "2a", 0, 0, 0], ["Y", "4g", 0.2809, 0, 0], ["Y", "4i", 0, 0.1722, 0], ["Y", "4i", 0, 0.3656, 0], ["Y", "8p", 0.248, 0.1679, 0], ["Ir", "8q", 0.1439, 0.4077, 0.5], ["Zn", "2c", 0.5, 0, 0.5], ["Zn", "8q", 0.1056, 0.265, 0.5], ["Zn", "8q", 0.1335, 0.0761, 0.5]], "relaxed_in": "r²SCAN", "starting_structure": "a guess, made by putting other elements into a known structure and scaling its cell"}, "values": {"plasma_frequency_eV": 2.61, "rms_fermi_velocity_1e5_m_per_s": 3.27, "resistivity_times_mean_free_path_1e-16_ohm_m2": 26.2, "lowest_plasma_frequency_eV": 1.54, "highest_plasma_frequency_eV": 3.86, "resistivity_times_mean_free_path_along_best_axis_1e-16_ohm_m2": 13.4, "resistivity_times_mean_free_path_along_worst_axis_1e-16_ohm_m2": 57.6}, "ground_state": {"method": "r²SCAN", "program": "dft", "energy_above_hull_meV_per_atom": 64, "magnetic_order": "none"}, "notes_on_the_results": {"notes": ["The plasma frequency is 3.86 eV along c, 1.76 along a and 1.54 along b, with a root mean square of 2.61. On their own k-mesh, these sums have 0.53 states per eV and atom at the Fermi level.", "The resistivity times λ is 13.4 × 10⁻¹⁶ Ω m² along c, 45.3 along a and 57.6 along b, with a harmonic mean of 26.2."]}, "run_times": {"this_property": ["r²SCAN single point with band energies, 5 runs (24 atoms, 108 k-points): from 35 s (bands at 36 k-points) to 3.6 min (bands at 320 k-points) on 16 vCPUs (Intel Xeon), summing to 9.2 min.", "BoltzTraP2, band interpolation and Boltzmann transport, 3 runs (24 atoms, 15 bands): from 2 s (36 irreducible k-points) to 3 s (192 irreducible k-points) on 4 vCPUs (AMD EPYC), summing to 8 s.", "Together these used 2.5 vCPU-hours."]}}